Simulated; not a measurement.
{"series": "On surfaces of Al₂O₃ that end in a halide, a metal atom takes 1 CO", "what_changes": "the face or the site", "about": "These values are gathered from the members' own records, and the series may have further members that aren't given here. A pair of members is compared in the methods that have both. The methods disagree on it if two put it in opposite orders, each by more than any stated margin, and it's otherwise too close to tell if one is within that margin. Signs are counted likewise. A percentage is null where the mean size is within the margin. Agreement between methods doesn't show that they're right.", "quantities": [{"quantity": "the energy to take up the last ligand, in eV", "methods_and_checks": ["A model of a step in thermal atomic layer etching. Materials and reagents are varied systematically, so this pair needn't be a known or workable etch. Each value is the energy of its equation's right side less the left, so a large positive one is a very unfavourable step. What isn't in square brackets is a gas. Each gas is the one written molecule, though some would condense or form dimers, as those of Al and Ga do strongly. Plane-wave PAW DFT, with no zero-point terms. Learned potentials proposed the structures, r²SCAN+rVV10 converged them, and any other method is a single point on those. RPBE has no dispersion term, so can put a state that dispersion binds, as it does a large adsorbed molecule, far too high. This sort of step hasn't been checked against measurements on surfaces. With two or more ligands on the atom, one search alone can miss a far lower form. "], "members": [{"member": "amorphous Al₂O₃ with 7.2 F per nm²", "note": "[surface] + CO → [Al with 1 CO]. With 1 CO, 1 of the surface's own F has gone to a new site, and that state's energy includes this, on which the methods can differ much. By a learned potential, the surface with 1 CO on its Al atom is metastable by about 0.3 eV. The whole face can rebuild to a lower form. Its own record lists a doubt.", "r²SCAN+rVV10": -0.3, "HSE06-D3(BJ)": -0.21, "rev-vdW-DF2": -0.16, "RPBE": 0.4, "ωB97M-V": -0.29}, {"member": "fluorinated α-Al₂O₃(0001), with 10.2 F per nm²", "note": "[surface] + CO → [Al with 1 CO]. It starts from a rebuilt surface, 0.97 eV below the prepared one in r²SCAN+rVV10, in which the Al atom has moved 5.5 Å and has 3 F and 3 O as neighbours. With 1 CO, 1 of the surface's own F has gone to a new site, and that state's energy includes this, on which the methods can differ much. Its own record lists a doubt.", "r²SCAN+rVV10": -0.63, "HSE06-D3(BJ)": -0.63, "rev-vdW-DF2": -0.59, "RPBE": -0.39, "ωB97M-V": -0.49}, {"member": "fluorinated α-Al₂O₃(0001), with 15.3 F per nm²", "note": "One of its states wasn't found as a sound minimum, though it may have one."}], "agreement": {"margin": 0.03, "all methods but RPBE": {"on_each_member's_sign": {"agree": 2, "disagree": 0}, "on_each_pair's_order": {"agree": 1, "disagree": 0}}, "all methods": {"on_each_member's_sign": {"agree": 1, "disagree": 1}, "on_each_pair's_order": {"agree": 1, "disagree": 0}}, "HSE06-D3(BJ) against r²SCAN+rVV10": {"on_each_member's_sign": {"agree": 2, "disagree": 0}, "on_each_pair's_order": {"agree": 1, "disagree": 0}, "mean_difference": 0.045, "mean_absolute_difference_as_percent_of_the_mean_size": 9.7, "mean_absolute_difference_in_changes_between_members_as_percent_of_their_mean_size": 27.3}, "rev-vdW-DF2 against r²SCAN+rVV10": {"on_each_member's_sign": {"agree": 2, "disagree": 0}, "on_each_pair's_order": {"agree": 1, "disagree": 0}, "mean_difference": 0.09, "mean_absolute_difference_as_percent_of_the_mean_size": 19.4, "mean_absolute_difference_in_changes_between_members_as_percent_of_their_mean_size": 30.3}, "ωB97M-V against r²SCAN+rVV10": {"on_each_member's_sign": {"agree": 2, "disagree": 0}, "on_each_pair's_order": {"agree": 1, "disagree": 0}, "mean_difference": 0.075, "mean_absolute_difference_as_percent_of_the_mean_size": 16.1, "mean_absolute_difference_in_changes_between_members_as_percent_of_their_mean_size": 39.4}, "RPBE against r²SCAN+rVV10": {"on_each_member's_sign": {"agree": 1, "disagree": 1}, "on_each_pair's_order": {"agree": 1, "disagree": 0}, "mean_difference": 0.47, "mean_absolute_difference_as_percent_of_the_mean_size": 101.1, "mean_absolute_difference_in_changes_between_members_as_percent_of_their_mean_size": 139.4}}}, {"quantity": "the energy for the atom to leave with its ligands, in eV", "methods_and_checks": ["A model of a step in thermal atomic layer etching. Materials and reagents are varied systematically, so this pair needn't be a known or workable etch. Each value is the energy of its equation's right side less the left, so a large positive one is a very unfavourable step. What isn't in square brackets is a gas. Each gas is the one written molecule, though some would condense or form dimers, as those of Al and Ga do strongly. Plane-wave PAW DFT, with no zero-point terms. Learned potentials proposed the structures, r²SCAN+rVV10 converged them, and any other method is a single point on those. RPBE has no dispersion term, so can put a state that dispersion binds, as it does a large adsorbed molecule, far too high. This sort of step hasn't been checked against measurements on surfaces. With two or more ligands on the atom, one search alone can miss a far lower form. "], "members": [{"member": "amorphous Al₂O₃ with 7.2 F per nm²", "note": "[Al with 1 CO] → [vacancy] + AlF₃(CO). With 1 CO, 1 of the surface's own F has gone to a new site, and that state's energy includes this, on which the methods can differ much. By a learned potential, the surface with 1 CO on its Al atom is metastable by about 0.3 eV. The whole face can rebuild to a lower form. Its own record lists a doubt.", "r²SCAN+rVV10": 2.88, "HSE06-D3(BJ)": 2.74, "rev-vdW-DF2": 2.28, "RPBE": 0.85, "ωB97M-V": 2.83}, {"member": "fluorinated α-Al₂O₃(0001), with 10.2 F per nm²", "note": "[Al with 1 CO] → [vacancy] + AlF₃(CO). It starts from a rebuilt surface, 0.97 eV below the prepared one in r²SCAN+rVV10, in which the Al atom has moved 5.5 Å and has 3 F and 3 O as neighbours. With 1 CO, 1 of the surface's own F has gone to a new site, and that state's energy includes this, on which the methods can differ much. Its own record lists a doubt.", "r²SCAN+rVV10": 4.34, "HSE06-D3(BJ)": 4.23, "rev-vdW-DF2": 3.83, "RPBE": 2.74, "ωB97M-V": 4.17}, {"member": "fluorinated α-Al₂O₃(0001), with 15.3 F per nm²", "note": "One of its states wasn't found as a sound minimum, though it may have one."}], "agreement": {"margin": 0.03, "all methods but RPBE": {"on_each_member's_sign": {"agree": 2, "disagree": 0}, "on_each_pair's_order": {"agree": 1, "disagree": 0}}, "all methods": {"on_each_member's_sign": {"agree": 2, "disagree": 0}, "on_each_pair's_order": {"agree": 1, "disagree": 0}}, "HSE06-D3(BJ) against r²SCAN+rVV10": {"on_each_member's_sign": {"agree": 2, "disagree": 0}, "on_each_pair's_order": {"agree": 1, "disagree": 0}, "mean_difference": -0.125, "mean_absolute_difference_as_percent_of_the_mean_size": 3.5, "mean_absolute_difference_in_changes_between_members_as_percent_of_their_mean_size": 2.1}, "rev-vdW-DF2 against r²SCAN+rVV10": {"on_each_member's_sign": {"agree": 2, "disagree": 0}, "on_each_pair's_order": {"agree": 1, "disagree": 0}, "mean_difference": -0.555, "mean_absolute_difference_as_percent_of_the_mean_size": 15.4, "mean_absolute_difference_in_changes_between_members_as_percent_of_their_mean_size": 6.2}, "ωB97M-V against r²SCAN+rVV10": {"on_each_member's_sign": {"agree": 2, "disagree": 0}, "on_each_pair's_order": {"agree": 1, "disagree": 0}, "mean_difference": -0.11, "mean_absolute_difference_as_percent_of_the_mean_size": 3.0, "mean_absolute_difference_in_changes_between_members_as_percent_of_their_mean_size": 8.2}, "RPBE against r²SCAN+rVV10": {"on_each_member's_sign": {"agree": 2, "disagree": 0}, "on_each_pair's_order": {"agree": 1, "disagree": 0}, "mean_difference": -1.81, "mean_absolute_difference_as_percent_of_the_mean_size": 50.3, "mean_absolute_difference_in_changes_between_members_as_percent_of_their_mean_size": 29.5}}}, {"quantity": "the energy of the whole removal from this site, in eV", "methods_and_checks": ["A model of a step in thermal atomic layer etching. Materials and reagents are varied systematically, so this pair needn't be a known or workable etch. Each value is the energy of its equation's right side less the left, so a large positive one is a very unfavourable step. What isn't in square brackets is a gas. Each gas is the one written molecule, though some would condense or form dimers, as those of Al and Ga do strongly. Plane-wave PAW DFT, with no zero-point terms. Learned potentials proposed the structures, r²SCAN+rVV10 converged them, and any other method is a single point on those. RPBE has no dispersion term, so can put a state that dispersion binds, as it does a large adsorbed molecule, far too high. This sort of step hasn't been checked against measurements on surfaces. With two or more ligands on the atom, one search alone can miss a far lower form. "], "members": [{"member": "amorphous Al₂O₃ with 7.2 F per nm²", "note": "[surface] + CO → [vacancy] + AlF₃(CO). The whole face can rebuild to a lower form. Its own record lists a doubt.", "r²SCAN+rVV10": 2.58, "HSE06-D3(BJ)": 2.52, "rev-vdW-DF2": 2.12, "RPBE": 1.24, "ωB97M-V": 2.54}, {"member": "fluorinated α-Al₂O₃(0001), with 10.2 F per nm²", "note": "[surface] + CO → [vacancy] + AlF₃(CO). It starts from a rebuilt surface, 0.97 eV below the prepared one in r²SCAN+rVV10, in which the Al atom has moved 5.5 Å and has 3 F and 3 O as neighbours. Its own record lists a doubt.", "r²SCAN+rVV10": 3.71, "HSE06-D3(BJ)": 3.6, "rev-vdW-DF2": 3.25, "RPBE": 2.35, "ωB97M-V": 3.68}, {"member": "fluorinated α-Al₂O₃(0001), with 15.3 F per nm²", "note": "[surface] + CO → [vacancy] + AlF₃(CO). Its own record lists a doubt.", "r²SCAN+rVV10": 4.11, "HSE06-D3(BJ)": 3.91, "rev-vdW-DF2": 3.37, "RPBE": 1.94, "ωB97M-V": 4.05}], "agreement": {"margin": 0.03, "all methods but RPBE": {"on_each_member's_sign": {"agree": 3, "disagree": 0}, "on_each_pair's_order": {"agree": 3, "disagree": 0}}, "all methods": {"on_each_member's_sign": {"agree": 3, "disagree": 0}, "on_each_pair's_order": {"agree": 2, "disagree": 1}}, "HSE06-D3(BJ) against r²SCAN+rVV10": {"on_each_member's_sign": {"agree": 3, "disagree": 0}, "on_each_pair's_order": {"agree": 3, "disagree": 0}, "mean_difference": -0.123, "mean_absolute_difference_as_percent_of_the_mean_size": 3.6, "mean_absolute_difference_in_changes_between_members_as_percent_of_their_mean_size": 9.2}, "rev-vdW-DF2 against r²SCAN+rVV10": {"on_each_member's_sign": {"agree": 3, "disagree": 0}, "on_each_pair's_order": {"agree": 3, "disagree": 0}, "mean_difference": -0.553, "mean_absolute_difference_as_percent_of_the_mean_size": 16.0, "mean_absolute_difference_in_changes_between_members_as_percent_of_their_mean_size": 18.3}, "ωB97M-V against r²SCAN+rVV10": {"on_each_member's_sign": {"agree": 3, "disagree": 0}, "on_each_pair's_order": {"agree": 3, "disagree": 0}, "mean_difference": -0.0433, "mean_absolute_difference_as_percent_of_the_mean_size": 1.3, "mean_absolute_difference_in_changes_between_members_as_percent_of_their_mean_size": 2.0}, "RPBE against r²SCAN+rVV10": {"on_each_member's_sign": {"agree": 3, "disagree": 0}, "on_each_pair's_order": {"agree": 2, "disagree": 1}, "mean_difference": -1.62, "mean_absolute_difference_as_percent_of_the_mean_size": 46.8, "mean_absolute_difference_in_changes_between_members_as_percent_of_their_mean_size": 54.2}}}]}